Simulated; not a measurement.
{"material": "P4₂/mnm RuO₂(100) on F-43m SiGe(110)", "family": "metals on semiconductors and insulators", "design": {"substrate": "SiGe", "film": "RuO2", "fit": 1}, "method": "One abrupt interface between two stoichiometric slabs in vacuum, at 0 K, with the film strained to the substrate. Indices are on the axes of each space group's standard setting. Each crystal was relaxed beforehand in r²SCAN+rVV10 in VASP. The learned potential PET-MAD ranked its faces and endings, and with D3 chose the arrangement, and but for magnetic metals and some other magnets set the film's thinning and inner displacements and each slab's far face, which DFT holds as they are. r²SCAN+rVV10 in our DFT code (PAW, 480 eV, dipole correction) relaxed up to 6 Å on each side of the interface, and the same atoms of each slab alone, for up to three pairs of endings. The values are those of the pair with the highest work of separation less the cost of its two cuts, which is the potential's less what the bare slabs gain in DFT. Band edges are those of the unstrained bulk crystals in HSE06, plus any spin–orbit shift from r²SCAN in VASP, lined up by the atoms' potentials in each slab's middle, and followed to the interface along any field there.", "check_against_measurements": {"summary": "The barriers were compared with published measurements on 249 pairs, whatever face was measured and with a pair's two barriers related by its measured gap, and were 0.45 eV off for electrons and 0.53 for holes (root mean square), with the largest misses on wide gaps. Their differences between two substrates under one metal beat predicting none, though for electrons only narrowly without the gaps of over 5 eV, but those between two metals on one substrate didn't: they were 0.44 eV off against 0.38, though 70% of those measured at 0.2 eV or more had the right sign. The works were compared with those of 62 pairs, mostly from liquid drops on ceramics or glass and then raised by 28% (the median by which the solid metals' calculated surface energies exceed their liquids' measured surface tensions), and were 0.76 J/m² too high on average, most of all on nitrides, SiC and diamond, and their differences were worse than predicting none (1.04 against 0.54 J/m²). The dipole is unchecked. Where two metals' barriers were calculated to differ by 0.65 eV or more, the measured difference was typically a third of that, so a ranking of metals is the calculation's, and may not hold in real contacts. The 25 electron barriers that were calculated at 0.6 eV or less, with 1.5 eV or more for holes, were 0.5 eV too low on average. About a fifth of the library was added after this comparison: most of its magnets, ordered alloys and semimetals, every crystal of over 24 atoms, and those with Pr, Nd or a noble gas. Eleven electron barriers with those metals, seven of them Cr's, were then 0.77 eV off, or 0.43 without Cr on BN, which was 2.2 eV too low. Three more were stopped unfinished.", "properties": {"electron barrier": {"bar": "missed, with an error in a change of substrate of 0.63 eV, against a bar of 0.40 and 1.31 for predicting no change", "least_change_taken_as_resolved": "0.65 eV"}, "hole barrier": {"bar": "missed, with an error in a change of substrate of 0.80 eV, against a bar of 0.40 and 1.71 for predicting no change", "least_change_taken_as_resolved": "0.8 eV"}}, "failed": {"a barrier's change between two metals on one substrate": "an error of 0.44 eV, against a bar of 0.40 and 0.38 for predicting no change", "work of separation": "an error in a change of 1.04 J/m², against a bar of 0.45 and 0.54 for predicting no change"}}, "known_limit": "Against measurements of liquid metals on crystals with a gap, this method's works of separation did worse than predicting no change. They are those of ideal, clean faces, and can be many times the measured ones, above all on diamond, SiC and nitrides. Our DFT code often warns that a k-mesh, which is shifted off Γ, lacks the crystal's symmetry. For 107 bulk crystals with that warning, the HSE06 gaps were within 0.1 eV of VASP's. Its effect on the slabs is untested.", "warnings": ["Nothing tests how far the two crystals would react in time, or whether this interface could be grown. Other faces, endings or oxygen contents can give very different values."], "caution": "Some of these results are doubtful; see the notes after them.", "substrate": {"formula": "SiGe", "space_group": "F-43m", "lattice_lengths_A": [5.53, 5.53, 5.53], "face": "(110)", "cells_in_the_ending": 1, "outer_planes_before_relaxing": "SiGe, SiGe at 2.0 Å", "on_the_relaxed_bare_face": "each element's outermost atom lies at a depth of 0.0 Å for Ge and 0.8 Å for Si", "hse06_gap_eV": 1.01, "r2scan_rvv10_gap_without_spin_orbit_coupling_eV": 0.72, "spin_orbit_coupling_included": true, "bare_ionisation_energy_eV": 5.18, "bare_electron_affinity_eV": 4.17}, "film": {"formula": "RuO2", "space_group": "P4_2/mnm", "lattice_lengths_A": [4.469, 4.469, 3.11], "face": "(100)", "cells_in_the_ending": 1, "outer_planes_before_relaxing": "O, Ru at 0.9 Å, O at 1.7 Å, O at 2.2 Å", "on_the_relaxed_bare_face": "each element's outermost atom lies at a depth of 0.0 Å for O and 0.9 Å for Ru", "note": "The lattice lengths are the unstrained crystal's, and the bare levels the strained film's.", "bare_work_function_eV": 5.77}, "fit": "3 cells of RuO₂(100) on 2 of SiGe(110), with [01-1] along [001], in 43.3 Å² and 106 atoms; the film is strained by +2.7% and +1.1% in the plane and −2.4% along its normal", "values": {"electron_barrier_eV": 0.88, "hole_barrier_eV": 0.12, "work_of_separation_J_per_m2": 2.63, "shortest_distance_across_A": 1.66, "interface_dipole_eV": 0.72}, "standard_errors": {"electron_barrier_eV": 0.2, "hole_barrier_eV": 0.2, "interface_dipole_eV": 0.2}, "definitions": {"electron_barrier_eV": "The substrate's conduction edge less the Fermi level.", "hole_barrier_eV": "The Fermi level less the substrate's valence edge.", "work_of_separation_J_per_m2": "The energy to part the interface into two relaxed slabs, with the film still strained.", "shortest_distance_across_A": "The shortest distance between an atom of the substrate and one of the film.", "interface_dipole_eV": "How far joining raises the film's levels against the substrate's, from where a common vacuum level puts them.", "standard_errors": "Rough allowances for tied endings, a field in a slab, charge in r²SCAN's bands or a semimetal's gap on the k-mesh. They aren't statistical, and leave out the method's own error."}, "search": ["the learned potential PET-MAD, with D3's dispersion, relaxed 32 placings, and has a work of separation of 2.58 J/m² for this one", "SiGe ends, before relaxing and in one cell of its face, in SiGe, SiGe at 2.0 Å", "RuO₂ ends, before relaxing and in one cell of its face, in O, Ru at 0.9 Å, O at 1.7 Å, O at 2.2 Å", "the far face of SiGe, away from the interface, is capped with hydrogen, which the count of atoms includes"], "other_endings": [], "bonding": "shortest distance across 1.66 Å (O–Si, the film's atom first); contacts within 1.17 times their covalent radii and 0.7 Å of both atoms' shortest: O–Si 4.6 per nm² at 1.66–1.67 Å, O–Ge 2.3 per nm² at 1.84 Å, Ru–Ge 2.3 per nm² at 2.74 Å", "structure": {"cell_A": [[0.0, 5.53, 0.0], [-7.821, 0.0, 0.0], [0.0, 0.0, 50.4]], "symbols": "Ge Si Ge Si Ge Si Ge Si Ge Si Ge Si Ge Si Ge Si Ge Si Ge Si Ge Si Ge Si H H Ge Si Ge Si Ge Si Ge Si Ge Si Ge Si Ge Si Ge Si Ge Si Ge Si Ge Si Ge Si H H O Ru O O Ru O O Ru O O Ru O O Ru O O Ru O O Ru O O Ru O O Ru O O Ru O O Ru O O Ru O O Ru O O Ru O O Ru O O Ru O O Ru O O Ru O", "substrate_atoms": 52, "positions_from_the_learned_potential_A": [[-1.95, 2.75, 8.0], [-7.81, 1.4, 7.99], [-3.9, 0.0, 9.92], [-1.95, 4.15, 9.92], [-1.95, 2.77, 11.88], [-3.91, 1.38, 11.87], [-3.91, 0.0, 13.83], [-1.96, 4.15, 13.83], [-1.96, 2.77, 15.79], [-3.91, 1.38, 15.79], [-3.91, 5.53, 17.74], [-1.96, 4.15, 17.74], [-1.96, 2.77, 19.7], [-3.91, 1.38, 19.7], [-3.91, 0.0, 21.65], [-1.96, 4.15, 21.65], [-1.96, 2.77, 23.61], [-3.91, 1.38, 23.61], [-3.94, 5.52, 25.56], [-1.95, 4.19, 25.52], [-1.96, 2.79, 27.42], [-3.87, 1.4, 27.5], [-3.89, 0.25, 29.56], [-2.19, 4.05, 29.43], [-1.95, 3.64, 6.75], [-7.81, 0.52, 6.78], [-5.86, 2.75, 8.0], [-3.9, 1.4, 7.99], [-7.81, 0.0, 9.92], [-5.86, 4.15, 9.92], [-5.86, 2.77, 11.88], [-7.82, 1.38, 11.87], [0.0, 0.0, 13.83], [-5.87, 4.15, 13.83], [-5.87, 2.77, 15.79], [0.0, 1.38, 15.79], [0.0, 5.53, 17.74], [-5.87, 4.15, 17.74], [-5.87, 2.77, 19.7], [0.0, 1.38, 19.7], [0.0, 0.0, 21.65], [-5.87, 4.15, 21.65], [-5.87, 2.77, 23.61], [0.0, 1.38, 23.61], [-7.8, 0.0, 25.56], [-5.87, 4.09, 25.63], [-5.86, 2.73, 27.64], [-0.04, 1.37, 27.52], [-0.14, 5.37, 29.37], [-5.78, 4.36, 29.47], [-5.86, 3.64, 6.75], [-3.9, 0.52, 6.78], [-2.56, 0.0, 43.65], [-3.54, 1.38, 42.75], [-1.68, 1.25, 41.91], [-4.31, 0.3, 41.42], [-3.49, 4.22, 40.55], [-2.68, 2.6, 39.7], [-2.68, 5.36, 39.22], [-3.49, 1.45, 38.37], [-1.7, 1.22, 37.51], [-4.31, 0.3, 37.04], [-3.49, 4.22, 36.19], [-2.67, 2.61, 35.32], [-2.68, 5.38, 34.86], [-3.49, 1.46, 33.99], [-1.73, 1.23, 33.08], [-4.35, 0.27, 32.71], [-3.54, 4.26, 31.8], [-2.42, 2.87, 30.59], [-5.17, 1.85, 43.65], [-6.15, 3.22, 42.75], [-4.28, 3.09, 41.91], [-6.92, 2.14, 41.42], [-6.1, 0.53, 40.55], [-5.29, 4.44, 39.7], [-5.28, 1.68, 39.22], [-6.1, 3.29, 38.37], [-4.31, 3.07, 37.51], [-6.91, 2.14, 37.04], [-6.1, 0.53, 36.19], [-5.28, 4.46, 35.33], [-5.28, 1.69, 34.87], [-6.09, 3.29, 34.01], [-4.27, 3.05, 33.13], [-6.91, 2.12, 32.7], [-6.13, 0.48, 31.92], [-5.54, 4.08, 31.08], [-7.77, 3.69, 43.65], [-0.93, 5.07, 42.75], [-6.89, 4.93, 41.91], [-1.7, 3.98, 41.42], [-0.88, 2.37, 40.55], [-0.07, 0.76, 39.7], [-0.07, 3.52, 39.22], [-0.88, 5.13, 38.37], [-6.92, 4.91, 37.51], [-1.7, 3.99, 37.04], [-0.88, 2.38, 36.19], [-0.07, 0.77, 35.33], [-0.08, 3.53, 34.86], [-0.89, 5.16, 34.0], [-6.95, 4.89, 33.16], [-1.69, 4.06, 32.59], [-0.87, 2.39, 31.87], [-7.76, 0.94, 30.82]], "relaxed_positions_A": [[-1.95, 2.75, 8.0], [-7.81, 1.4, 7.99], [-3.9, 0.0, 9.92], [-1.95, 4.15, 9.92], [-1.95, 2.77, 11.88], [-3.91, 1.38, 11.87], [-3.91, 0.0, 13.83], [-1.96, 4.15, 13.83], [-1.96, 2.77, 15.79], [-3.91, 1.38, 15.79], [-3.91, 5.53, 17.74], [-1.96, 4.15, 17.74], [-1.96, 2.77, 19.7], [-3.91, 1.38, 19.7], [-3.91, 0.0, 21.65], [-1.96, 4.15, 21.65], [-1.96, 2.77, 23.61], [-3.91, 1.38, 23.61], [-3.94, 5.51, 25.56], [-1.95, 4.19, 25.52], [-1.97, 2.8, 27.42], [-3.87, 1.39, 27.49], [-3.92, 0.3, 29.6], [-2.22, 4.04, 29.45], [-1.95, 3.64, 6.75], [-7.81, 0.52, 6.78], [-5.86, 2.75, 8.0], [-3.9, 1.4, 7.99], [-7.81, 0.0, 9.92], [-5.86, 4.15, 9.92], [-5.86, 2.77, 11.88], [-7.82, 1.38, 11.87], [0.0, 0.0, 13.83], [-5.87, 4.15, 13.83], [-5.87, 2.77, 15.79], [0.0, 1.38, 15.79], [0.0, 5.53, 17.74], [-5.87, 4.15, 17.74], [-5.87, 2.77, 19.7], [0.0, 1.38, 19.7], [0.0, 0.0, 21.65], [-5.87, 4.15, 21.65], [-5.87, 2.77, 23.61], [0.0, 1.38, 23.61], [-7.8, 0.01, 25.56], [-5.88, 4.09, 25.63], [-5.87, 2.72, 27.65], [-0.05, 1.36, 27.53], [-0.17, 5.34, 29.39], [-5.78, 4.36, 29.47], [-5.86, 3.64, 6.75], [-3.9, 0.52, 6.78], [-2.54, 0.01, 43.63], [-3.52, 1.39, 42.72], [-1.66, 1.26, 41.88], [-4.29, 0.31, 41.39], [-3.47, 4.23, 40.53], [-2.66, 2.61, 39.67], [-2.66, 5.37, 39.2], [-3.48, 1.46, 38.34], [-1.69, 1.23, 37.48], [-4.29, 0.31, 37.02], [-3.48, 4.22, 36.17], [-2.66, 2.62, 35.3], [-2.66, 5.38, 34.84], [-3.47, 1.47, 33.98], [-1.71, 1.24, 33.08], [-4.35, 0.27, 32.72], [-3.54, 4.25, 31.81], [-2.46, 2.83, 30.59], [-5.15, 1.86, 43.63], [-6.13, 3.24, 42.72], [-4.27, 3.1, 41.88], [-6.9, 2.15, 41.39], [-6.08, 0.54, 40.53], [-5.27, 4.45, 39.67], [-5.27, 1.69, 39.2], [-6.08, 3.3, 38.34], [-4.29, 3.08, 37.48], [-6.9, 2.16, 37.02], [-6.08, 0.54, 36.17], [-5.26, 4.46, 35.3], [-5.26, 1.7, 34.86], [-6.07, 3.3, 33.98], [-4.26, 3.05, 33.12], [-6.9, 2.14, 32.69], [-6.11, 0.5, 31.9], [-5.54, 4.07, 31.08], [-7.76, 3.7, 43.63], [-0.92, 5.08, 42.72], [-6.88, 4.94, 41.88], [-1.69, 3.99, 41.39], [-0.87, 2.38, 40.53], [-0.06, 0.77, 39.67], [-0.05, 3.53, 39.2], [-0.87, 5.14, 38.34], [-6.9, 4.92, 37.48], [-1.68, 4.0, 37.02], [-0.87, 2.38, 36.17], [-0.06, 0.78, 35.31], [-0.06, 3.54, 34.84], [-0.87, 5.16, 33.98], [-6.92, 4.91, 33.15], [-1.68, 4.06, 32.6], [-0.87, 2.4, 31.87], [-7.77, 0.91, 30.85]], "largest_force_eV_per_A": 0.051}, "notes_on_the_results": {"warnings": ["Alone, the slab of SiGe has states deep in its gap, as a face that isn't fully reconstructed does. Its bare levels, the dipole and the work may therefore be far from a real surface's, and so may the line-up where the crystals hardly bond.", "The Fermi level has reached r²SCAN's own valence band, whose carriers hold it back, so the barriers are less sure. The edges are read just behind the relaxed atoms."]}, "run_times": ["structure search with the learned potential PET-MAD and D3 (106 atoms): 186 s on 16 vCPUs (Intel Xeon).", "r²SCAN+rVV10 potentials and edges of a bulk crystal in our DFT code (2 atoms): 3 s on 16 vCPUs (AMD EPYC).", "HSE06 band edges of a bulk crystal in our DFT code (2 atoms): 4 s on 16 vCPUs (AMD EPYC).", "r²SCAN+rVV10 relaxation of a slab in our DFT code, 3 runs (52 to 106 atoms): 60 to 253 s each on 16 vCPUs (AMD EPYC, Intel Xeon).", "r²SCAN+rVV10 single point of a slab in our DFT code, 3 runs (52 to 106 atoms): 36 to 181 s each on 16 vCPUs (AMD EPYC, Intel Xeon)."]}